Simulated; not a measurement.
{"material": "F-43m ErAuSn(110) on P-43m Cu₃TaTe₄(110)", "family": "junctions of semiconductors and insulators", "design": {"substrate": "Cu3TaTe4", "film": "ErAuSn", "fit": 1}, "method": "One abrupt interface between two stoichiometric slabs in vacuum, at 0 K, with the film strained to the substrate. Indices are on the axes of each space group's standard setting. Each crystal was relaxed beforehand in r²SCAN+rVV10 in VASP. The learned potential PET-MAD ranked its faces and endings, and with D3 chose the arrangement, and but for magnetic metals and some other magnets set the film's thinning and inner displacements and each slab's far face, which DFT holds as they are. r²SCAN+rVV10 in our DFT code (PAW, 480 eV, dipole correction) relaxed up to 6 Å on each side of the interface, and the same atoms of each slab alone, for up to three pairs of endings. The values are those of the pair with the highest work of separation less the cost of its two cuts, which is the potential's less what the bare slabs gain in DFT. Band edges are those of the unstrained bulk crystals in HSE06, plus any spin–orbit shift from r²SCAN in VASP, lined up by the atoms' potentials in each slab's middle, and followed to the interface along any field there.", "check_against_measurements": {"summary": "The valence offsets were compared with published measurements on 103 pairs, whatever face was measured, and the conduction offsets on 40, many of them derived from measured gaps. They were 0.91 and 0.93 eV off (root mean square). Half of the valence offsets were within 0.38 eV, but 19 missed by over 1 eV, and the worst by 3.9 eV. Sorted afterwards, those with a face that is said to be made neutral by a partly filled plane, or with a warning of a field, did no better than predicting no change, and those with a gap of over 6 eV were about 1.2 eV off. The work and the dipole are unchecked. About a fifth of the library was added after this comparison: most of its magnets, ordered alloys and semimetals, every crystal of over 24 atoms, and those with Pr, Nd or a noble gas.", "properties": {"valence offset": {"bar": "missed, with a mean error in a change of 0.92 eV, against a bar of 0.35 and 1.76 for predicting no change", "least_change_taken_as_resolved": "0.95 eV"}, "conduction offset": {"bar": "missed, with a mean error in a change of 0.70 eV, against a bar of 0.35 and 1.42 for predicting no change", "least_change_taken_as_resolved": "0.95 eV"}}}, "known_limit": "Where our DFT code holds a lanthanide's 4f shell in the core, it uses pslibrary's PAW files with an added f projector. That projector was set by agreement with VASP, so a repeat in VASP isn't wholly independent.", "warnings": ["The 4f electrons of Er are held in the core, as for a trivalent atom, by pslibrary's PAW files with an added f projector that was set by agreement with VASP.", "Nothing tests how far the two crystals would react in time, or whether this interface could be grown. Other faces, endings or oxygen contents can give very different values."], "caution": "Some of these results are doubtful; see the notes after them.", "substrate": {"formula": "Cu3TaTe4", "space_group": "P-43m", "lattice_lengths_A": [5.907, 5.907, 5.907], "face": "(110)", "cells_in_the_ending": 1, "outer_planes_before_relaxing": "CuTe, CuTaTe₂ at 2.2 Å (the cut goes through a plane of Cu₂Te₂, and leaves it partly filled, with CuTe)", "on_the_relaxed_bare_face": "each element's outermost atom lies at a depth of 0.0 Å for Te, 0.4 Å for Cu and 2.2 Å for Ta", "hse06_gap_eV": 1.63, "r2scan_rvv10_gap_without_spin_orbit_coupling_eV": 1.26, "spin_orbit_coupling_included": true, "bare_ionisation_energy_eV": 5.27, "bare_electron_affinity_eV": 3.64}, "film": {"formula": "ErAuSn", "space_group": "F-43m", "lattice_lengths_A": [6.618, 6.618, 6.618], "face": "(110)", "cells_in_the_ending": 1, "outer_planes_before_relaxing": "ErAuSn, ErAuSn at 2.3 Å", "on_the_relaxed_bare_face": "each element's outermost atom lies at a depth of 0.0 Å for Sn, 0.2 Å for Er and 0.3 Å for Au", "note": "The lattice lengths are the unstrained crystal's, and the bare levels the strained film's.", "hse06_gap_eV": 0.03, "r2scan_rvv10_gap_without_spin_orbit_coupling_eV": 0.1, "spin_orbit_coupling_included": true, "bare_ionisation_energy_eV": 4.01, "bare_electron_affinity_eV": 3.98}, "fit": "3 cells of ErAuSn(110) on 2 of Cu₃TaTe₄(110), with [1-1-2] along [1-10], in 98.7 Å² and 186 atoms; the film is strained by +3.1% and +3.1% in the plane and −2.6% along its normal", "values": {"valence_offset_eV": 0.86, "conduction_offset_eV": -0.75, "work_of_separation_J_per_m2": 1.14, "shortest_distance_across_A": 2.44, "interface_dipole_eV": -0.41, "alignment": "straddling (type I), with the lower conduction edge in ErAuSn and the higher valence edge in ErAuSn"}, "standard_errors": {}, "definitions": {"valence_offset_eV": "The film's valence edge less the substrate's.", "conduction_offset_eV": "The film's conduction edge less the substrate's.", "work_of_separation_J_per_m2": "The energy to part the interface into two relaxed slabs, with the film still strained.", "shortest_distance_across_A": "The shortest distance between an atom of the substrate and one of the film.", "interface_dipole_eV": "How far joining raises the film's levels against the substrate's, from where a common vacuum level puts them."}, "search": ["the learned potential PET-MAD, with D3's dispersion, relaxed 32 placings, and has a work of separation of 1.15 J/m² for this one", "Cu₃TaTe₄ ends, before relaxing and in one cell of its face, in CuTe, CuTaTe₂ at 2.2 Å (the cut goes through a plane of Cu₂Te₂, and leaves it partly filled, with CuTe)", "ErAuSn ends, before relaxing and in one cell of its face, in ErAuSn, ErAuSn at 2.3 Å", "the potential has no spin, and was given Y in place of Er"], "other_endings": [], "bonding": "shortest distance across 2.44 Å (Au–Cu, the film's atom first); contacts within 1.17 times their covalent radii and 0.7 Å of both atoms' shortest: Au–Cu 2.0 per nm² at 2.44–2.54 Å, Sn–Cu 4.1 per nm² at 2.63–2.92 Å, Au–Te 1.0 per nm² at 2.88 Å, Er–Te 5.1 per nm² at 2.90–3.33 Å, Sn–Te 1.0 per nm² at 2.95 Å, Sn–Ta 1.0 per nm² at 3.56 Å", "structure": {"cell_A": [[0.0, 8.354, 0.0], [-11.815, 0.0, 0.0], [0.0, 0.0, 60.48]], "symbols": "Te Cu Cu Ta Te Te Te Cu Cu Te Cu Ta Te Te Te Cu Cu Te Cu Ta Te Te Te Cu Cu Te Cu Ta Te Te Te Cu Cu Te Cu Ta Te Te Te Cu Cu Te Cu Ta Te Te Cu Te Te Cu Cu Ta Te Te Te Cu Cu Te Cu Ta Te Te Te Cu Cu Te Cu Ta Te Te Te Cu Cu Te Cu Ta Te Te Te Cu Cu Te Cu Ta Te Te Te Cu Cu Te Cu Ta Te Te Cu Te Er Au Sn Er Au Sn Er Au Sn Er Au Sn Er Au Sn Er Au Sn Er Au Sn Er Au Sn Er Au Sn Er Au Sn Er Au Sn Er Au Sn Er Au Sn Er Au Sn Er Au Sn Er Au Sn Er Au Sn Er Au Sn Er Au Sn Er Au Sn Er Au Sn Er Au Sn Er Au Sn Er Au Sn Er Au Sn Er Au Sn Er Au Sn Er Au Sn Er Au Sn Er Au Sn", "substrate_atoms": 96, "positions_from_the_learned_potential_A": [[-1.4, 0.06, 6.57], [-2.77, 2.04, 7.1], [-5.9, 8.35, 8.76], [-2.95, 8.34, 8.76], [-4.53, 2.21, 8.84], [-4.45, 6.2, 8.7], [-1.43, 4.18, 10.78], [-2.99, 6.25, 10.84], [-2.93, 2.08, 10.88], [-1.42, 8.33, 10.93], [-5.91, 4.18, 12.94], [-2.95, 4.18, 12.94], [-4.48, 6.34, 12.94], [-4.48, 2.01, 12.94], [-1.42, 0.0, 14.96], [-2.95, 2.09, 15.03], [-2.95, 6.27, 15.03], [-1.42, 4.18, 15.11], [-5.91, 0.0, 17.12], [-2.95, 0.0, 17.12], [-4.48, 2.16, 17.12], [-4.48, 6.19, 17.12], [-1.42, 4.18, 19.13], [-2.95, 6.27, 19.21], [-2.95, 2.09, 19.21], [-1.42, 0.0, 19.28], [-5.91, 4.18, 21.3], [-2.95, 4.18, 21.3], [-4.48, 6.34, 21.3], [-4.48, 2.01, 21.3], [-1.42, 0.0, 23.31], [-2.95, 2.09, 23.39], [-2.95, 6.27, 23.39], [-1.42, 4.18, 23.46], [-5.91, 0.0, 25.48], [-2.95, 0.0, 25.48], [-4.48, 2.16, 25.48], [-4.48, 6.19, 25.48], [-1.5, 4.09, 27.42], [-2.92, 6.25, 27.58], [-3.04, 2.05, 27.59], [-1.42, 0.02, 27.64], [-5.72, 4.38, 29.37], [-2.79, 4.02, 29.77], [-4.14, 6.38, 29.88], [-4.6, 2.1, 29.61], [-0.55, 4.84, 31.32], [-1.2, 2.24, 31.24], [-7.31, 0.06, 6.57], [-8.68, 2.04, 7.1], [-11.8, 8.35, 8.76], [-8.86, 8.34, 8.76], [-10.43, 2.21, 8.84], [-10.35, 6.2, 8.7], [-7.33, 4.18, 10.78], [-8.9, 6.25, 10.84], [-8.84, 2.08, 10.88], [-7.33, 8.33, 10.93], [0.0, 4.18, 12.94], [-8.86, 4.18, 12.94], [-10.39, 6.34, 12.94], [-10.39, 2.01, 12.94], [-7.33, 0.0, 14.96], [-8.86, 2.09, 15.03], [-8.86, 6.27, 15.03], [-7.33, 4.18, 15.11], [0.0, 0.0, 17.12], [-8.86, 0.0, 17.12], [-10.39, 2.16, 17.12], [-10.39, 6.19, 17.12], [-7.33, 4.18, 19.13], [-8.86, 6.27, 19.21], [-8.86, 2.09, 19.21], [-7.33, 0.0, 19.28], [0.0, 4.18, 21.3], [-8.86, 4.18, 21.3], [-10.39, 6.34, 21.3], [-10.39, 2.01, 21.3], [-7.33, 0.0, 23.31], [-8.86, 2.09, 23.39], [-8.86, 6.27, 23.39], [-7.33, 4.18, 23.46], [0.0, 0.0, 25.48], [-8.86, 0.0, 25.48], [-10.39, 2.16, 25.48], [-10.39, 6.19, 25.48], [-7.26, 4.27, 27.31], [-8.87, 6.29, 27.51], [-8.71, 2.13, 27.47], [-7.3, 8.33, 27.64], [-11.6, 3.81, 29.28], [-8.8, 4.28, 29.46], [-10.59, 6.25, 29.53], [-9.91, 1.89, 29.79], [-9.07, 6.36, 31.63], [-7.21, 4.6, 31.53], [-4.96, 1.3, 53.73], [-5.92, 6.83, 53.75], [-3.03, 6.92, 53.91], [-4.97, 5.48, 51.49], [-5.99, 2.75, 51.45], [-6.98, 8.33, 51.49], [-4.96, 1.29, 49.15], [-5.98, 6.9, 49.15], [-3.03, 6.91, 49.15], [-4.96, 5.47, 46.87], [-5.98, 2.73, 46.87], [-6.97, 8.3, 46.87], [-4.96, 1.29, 44.59], [-5.98, 6.9, 44.6], [-3.03, 6.91, 44.59], [-4.96, 5.47, 42.32], [-5.98, 2.73, 42.32], [-6.97, 8.3, 42.32], [-4.96, 1.29, 40.04], [-5.98, 6.9, 40.04], [-3.03, 6.91, 40.04], [-4.96, 5.47, 37.76], [-5.98, 2.73, 37.76], [-6.97, 8.3, 37.76], [-5.01, 1.24, 35.45], [-6.0, 6.88, 35.39], [-3.06, 6.95, 35.44], [-4.89, 5.8, 32.92], [-6.06, 2.6, 33.26], [-6.98, 8.31, 32.9], [-1.03, 4.09, 53.73], [-1.98, 1.26, 53.75], [-10.91, 1.35, 53.91], [-1.03, 8.27, 51.49], [-2.05, 5.53, 51.45], [-3.04, 2.76, 51.49], [-1.02, 4.08, 49.15], [-2.04, 1.33, 49.15], [-10.91, 1.34, 49.15], [-1.02, 8.25, 46.87], [-2.04, 5.51, 46.87], [-3.03, 2.74, 46.87], [-1.02, 4.08, 44.59], [-2.04, 1.33, 44.6], [-10.91, 1.34, 44.59], [-1.02, 8.25, 42.32], [-2.04, 5.51, 42.32], [-3.03, 2.74, 42.32], [-1.02, 4.08, 40.04], [-2.04, 1.33, 40.04], [-10.91, 1.34, 40.04], [-1.02, 8.25, 37.76], [-2.04, 5.51, 37.76], [-3.03, 2.74, 37.76], [-1.0, 4.09, 35.48], [-2.05, 1.35, 35.44], [-10.9, 1.35, 35.41], [-0.97, 8.27, 33.15], [-2.04, 5.58, 33.22], [-3.22, 2.96, 33.28], [-8.9, 6.87, 53.73], [-9.86, 4.04, 53.75], [-6.97, 4.14, 53.91], [-8.91, 2.7, 51.49], [-9.93, 8.32, 51.45], [-10.92, 5.54, 51.49], [-8.9, 6.86, 49.15], [-9.91, 4.12, 49.15], [-6.97, 4.13, 49.15], [-8.9, 2.68, 46.87], [-9.91, 8.3, 46.87], [-10.91, 5.52, 46.87], [-8.9, 6.86, 44.59], [-9.91, 4.12, 44.6], [-6.97, 4.13, 44.59], [-8.9, 2.68, 42.32], [-9.91, 8.3, 42.32], [-10.91, 5.52, 42.32], [-8.9, 6.86, 40.04], [-9.91, 4.12, 40.04], [-6.97, 4.13, 40.04], [-8.9, 2.68, 37.76], [-9.91, 8.3, 37.76], [-10.91, 5.52, 37.76], [-8.87, 6.85, 35.47], [-9.84, 4.07, 35.45], [-6.95, 4.14, 35.44], [-9.14, 2.7, 32.92], [-9.82, 8.27, 33.2], [-10.94, 5.61, 33.36]], "relaxed_positions_A": [[-1.4, 0.06, 6.57], [-2.77, 2.04, 7.1], [-5.9, 8.35, 8.76], [-2.95, 8.34, 8.76], [-4.53, 2.21, 8.84], [-4.45, 6.2, 8.7], [-1.43, 4.18, 10.78], [-2.99, 6.25, 10.84], [-2.93, 2.08, 10.88], [-1.42, 8.33, 10.93], [-5.91, 4.18, 12.94], [-2.95, 4.18, 12.94], [-4.48, 6.34, 12.94], [-4.48, 2.01, 12.94], [-1.42, 0.0, 14.96], [-2.95, 2.09, 15.03], [-2.95, 6.27, 15.03], [-1.42, 4.18, 15.11], [-5.91, 0.0, 17.12], [-2.95, 0.0, 17.12], [-4.48, 2.16, 17.12], [-4.48, 6.19, 17.12], [-1.42, 4.18, 19.13], [-2.95, 6.27, 19.21], [-2.95, 2.09, 19.21], [-1.42, 0.0, 19.28], [-5.91, 4.18, 21.3], [-2.95, 4.18, 21.3], [-4.48, 6.34, 21.3], [-4.48, 2.01, 21.3], [-1.42, 0.0, 23.31], [-2.95, 2.09, 23.39], [-2.95, 6.27, 23.39], [-1.42, 4.18, 23.46], [-5.91, 0.0, 25.48], [-2.95, 0.0, 25.48], [-4.48, 2.16, 25.48], [-4.48, 6.19, 25.48], [-1.44, 4.12, 27.6], [-2.92, 6.24, 27.61], [-3.02, 2.09, 27.58], [-1.43, 0.0, 27.63], [-5.67, 4.39, 29.32], [-2.82, 3.96, 29.87], [-4.12, 6.35, 29.97], [-4.71, 2.07, 29.51], [-0.99, 4.02, 31.8], [-1.56, 1.63, 31.08], [-7.31, 0.06, 6.57], [-8.68, 2.04, 7.1], [-11.8, 8.35, 8.76], [-8.86, 8.34, 8.76], [-10.43, 2.21, 8.84], [-10.35, 6.2, 8.7], [-7.33, 4.18, 10.78], [-8.9, 6.25, 10.84], [-8.84, 2.08, 10.88], [-7.33, 8.33, 10.93], [0.0, 4.18, 12.94], [-8.86, 4.18, 12.94], [-10.39, 6.34, 12.94], [-10.39, 2.01, 12.94], [-7.33, 0.0, 14.96], [-8.86, 2.09, 15.03], [-8.86, 6.27, 15.03], [-7.33, 4.18, 15.11], [0.0, 0.0, 17.12], [-8.86, 0.0, 17.12], [-10.39, 2.16, 17.12], [-10.39, 6.19, 17.12], [-7.33, 4.18, 19.13], [-8.86, 6.27, 19.21], [-8.86, 2.09, 19.21], [-7.33, 0.0, 19.28], [0.0, 4.18, 21.3], [-8.86, 4.18, 21.3], [-10.39, 6.34, 21.3], [-10.39, 2.01, 21.3], [-7.33, 0.0, 23.31], [-8.86, 2.09, 23.39], [-8.86, 6.27, 23.39], [-7.33, 4.18, 23.46], [0.0, 0.0, 25.48], [-8.86, 0.0, 25.48], [-10.39, 2.16, 25.48], [-10.39, 6.19, 25.48], [-7.29, 4.28, 27.31], [-8.85, 6.34, 27.5], [-8.77, 2.14, 27.53], [-7.3, 8.39, 27.63], [-11.65, 4.2, 29.65], [-8.82, 4.37, 29.44], [-10.4, 6.49, 29.54], [-10.08, 2.08, 29.81], [-8.96, 6.42, 31.74], [-7.22, 4.54, 31.49], [-5.01, 1.23, 53.65], [-5.96, 6.75, 53.67], [-3.08, 6.85, 53.83], [-5.01, 5.41, 51.41], [-6.03, 2.67, 51.37], [-7.03, 8.25, 51.41], [-5.0, 1.21, 49.07], [-6.02, 6.83, 49.07], [-3.08, 6.83, 49.07], [-5.0, 5.39, 46.79], [-6.02, 2.65, 46.79], [-7.01, 8.23, 46.79], [-5.0, 1.21, 44.51], [-6.02, 6.83, 44.51], [-3.08, 6.83, 44.51], [-5.0, 5.39, 42.23], [-6.02, 2.65, 42.23], [-7.01, 8.23, 42.23], [-5.0, 1.21, 39.95], [-6.02, 6.83, 39.96], [-3.08, 6.83, 39.95], [-5.0, 5.39, 37.67], [-6.02, 2.65, 37.68], [-7.01, 8.23, 37.67], [-5.04, 1.19, 35.39], [-6.05, 6.84, 35.4], [-3.12, 6.9, 35.44], [-5.0, 5.72, 32.96], [-6.08, 2.57, 33.26], [-7.0, 8.25, 32.92], [-1.07, 4.01, 53.65], [-2.03, 1.18, 53.67], [-10.95, 1.28, 53.83], [-1.08, 8.19, 51.41], [-2.1, 5.45, 51.37], [-3.09, 2.68, 51.41], [-1.07, 4.0, 49.07], [-2.08, 1.26, 49.07], [-10.95, 1.27, 49.07], [-1.07, 8.17, 46.79], [-2.08, 5.43, 46.79], [-3.08, 2.66, 46.79], [-1.07, 4.0, 44.51], [-2.08, 1.26, 44.51], [-10.95, 1.27, 44.51], [-1.07, 8.17, 42.23], [-2.08, 5.43, 42.23], [-3.08, 2.66, 42.23], [-1.07, 4.0, 39.95], [-2.08, 1.26, 39.96], [-10.95, 1.27, 39.95], [-1.07, 8.17, 37.67], [-2.08, 5.43, 37.68], [-3.08, 2.66, 37.67], [-1.03, 4.02, 35.4], [-2.09, 1.29, 35.42], [-10.95, 1.3, 35.4], [-1.01, 8.14, 33.26], [-2.19, 5.56, 33.25], [-3.23, 2.8, 33.21], [-8.95, 6.8, 53.65], [-9.9, 3.96, 53.67], [-7.02, 4.06, 53.83], [-8.95, 2.62, 51.41], [-9.97, 8.24, 51.37], [-10.96, 5.46, 51.41], [-8.94, 6.78, 49.07], [-9.96, 4.04, 49.07], [-7.01, 4.05, 49.07], [-8.94, 2.61, 46.79], [-9.96, 8.22, 46.79], [-10.95, 5.44, 46.79], [-8.94, 6.78, 44.51], [-9.96, 4.04, 44.51], [-7.01, 4.05, 44.51], [-8.94, 2.61, 42.23], [-9.96, 8.22, 42.23], [-10.95, 5.44, 42.23], [-8.94, 6.78, 39.95], [-9.96, 4.04, 39.96], [-7.01, 4.05, 39.95], [-8.94, 2.61, 37.67], [-9.96, 8.22, 37.68], [-10.95, 5.44, 37.67], [-8.95, 6.75, 35.37], [-9.93, 4.01, 35.42], [-7.02, 4.09, 35.4], [-9.11, 2.66, 32.94], [-9.92, 8.25, 33.22], [-10.99, 5.37, 33.16]], "largest_force_eV_per_A": 0.065}, "notes_on_the_results": {"warnings": ["Cu₃TaTe₄'s bare levels, and so the dipole, are those of its partly filled plane, and may be far from a real surface's. So may the line-up, where the crystals hardly bond.", "In the slab of ErAuSn, the elements' potentials have shifted from the bulk's by amounts that differ by 0.39 eV, and their mean places its edges.", "r²SCAN all but closes ErAuSn's gap, so its edges are less sure.", "The joined cell has rearranged, moving an atom of Cu in Cu₃TaTe₄ by 3.0 Å, and another search could end elsewhere.", "Alone, the slab of Cu₃TaTe₄ has rearranged, moving an atom of Cu by 3.0 Å. Its bare levels are that slab's, and the work is measured against it."]}, "run_times": ["structure search with the learned potential PET-MAD and D3 (186 atoms): 277 s on 16 vCPUs (AMD EPYC).", "r²SCAN+rVV10 potentials and edges of a bulk crystal in our DFT code, 2 runs (3 to 8 atoms): 8 to 11 s each on 16 vCPUs (AMD EPYC).", "HSE06 band edges of a bulk crystal in our DFT code (8 atoms): 18 s on 16 vCPUs (AMD EPYC).", "HSE06 band edges of a bulk crystal in our DFT code (3 atoms): 78 s on 16 vCPUs (Intel Xeon).", "r²SCAN+rVV10 relaxation of a slab in our DFT code, 3 runs (90 to 186 atoms): 132 to 1,867 s each on 16 vCPUs (AMD EPYC).", "r²SCAN+rVV10 single point of a slab in our DFT code (186 atoms): 308 s on 60 vCPUs (AMD EPYC).", "r²SCAN+rVV10 single point of a slab in our DFT code, 2 runs (90 to 96 atoms): 137 to 166 s each on 16 vCPUs (Intel Xeon)."]}